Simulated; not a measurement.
{"material": "Fm-3m VH₂(111) on R-3 MgPSe₃(0001)", "family": "metals on semiconductors and insulators", "design": {"substrate": "MgPSe3", "film": "VH2", "fit": 1}, "method": "One abrupt interface between two stoichiometric slabs in vacuum, at 0 K, with the film strained to the substrate. Indices are on the axes of each space group's standard setting. Each crystal was relaxed beforehand in r²SCAN+rVV10 in VASP. The learned potential PET-MAD ranked its faces and endings, and with D3 chose the arrangement, and but for magnetic metals and some other magnets set the film's thinning and inner displacements and each slab's far face, which DFT holds as they are. r²SCAN+rVV10 in our DFT code (PAW, 480 eV, dipole correction) relaxed up to 6 Å on each side of the interface, and the same atoms of each slab alone, for up to three pairs of endings. The values are those of the pair with the highest work of separation less the cost of its two cuts, which is the potential's less what the bare slabs gain in DFT. Band edges are those of the unstrained bulk crystals in HSE06, plus any spin–orbit shift from r²SCAN in VASP, lined up by the atoms' potentials in each slab's middle, and followed to the interface along any field there.", "check_against_measurements": {"summary": "The barriers were compared with published measurements on 249 pairs, whatever face was measured and with a pair's two barriers related by its measured gap, and were 0.45 eV off for electrons and 0.53 for holes (root mean square), with the largest misses on wide gaps. Their differences between two substrates under one metal beat predicting none, though for electrons only narrowly without the gaps of over 5 eV, but those between two metals on one substrate didn't: they were 0.44 eV off against 0.38, though 70% of those measured at 0.2 eV or more had the right sign. The works were compared with those of 62 pairs, mostly from liquid drops on ceramics or glass and then raised by 28% (the median by which the solid metals' calculated surface energies exceed their liquids' measured surface tensions), and were 0.76 J/m² too high on average, most of all on nitrides, SiC and diamond, and their differences were worse than predicting none (1.04 against 0.54 J/m²). The dipole is unchecked. Where two metals' barriers were calculated to differ by 0.65 eV or more, the measured difference was typically a third of that, so a ranking of metals is the calculation's, and may not hold in real contacts. The 25 electron barriers that were calculated at 0.6 eV or less, with 1.5 eV or more for holes, were 0.5 eV too low on average. About a fifth of the library was added after this comparison: most of its magnets, ordered alloys and semimetals, every crystal of over 24 atoms, and those with Pr, Nd or a noble gas. Eleven electron barriers with those metals, seven of them Cr's, were then 0.77 eV off, or 0.43 without Cr on BN, which was 2.2 eV too low. Three more were stopped unfinished.", "properties": {"electron barrier": {"bar": "missed, with an error in a change of substrate of 0.63 eV, against a bar of 0.40 and 1.31 for predicting no change", "least_change_taken_as_resolved": "0.65 eV"}, "hole barrier": {"bar": "missed, with an error in a change of substrate of 0.80 eV, against a bar of 0.40 and 1.71 for predicting no change", "least_change_taken_as_resolved": "0.8 eV"}}, "failed": {"a barrier's change between two metals on one substrate": "an error of 0.44 eV, against a bar of 0.40 and 0.38 for predicting no change", "work of separation": "an error in a change of 1.04 J/m², against a bar of 0.45 and 0.54 for predicting no change"}}, "known_limit": "Against measurements of liquid metals on crystals with a gap, this method's works of separation did worse than predicting no change. They are those of ideal, clean faces, and can be many times the measured ones, above all on diamond, SiC and nitrides. Our DFT code often warns that a k-mesh, which is shifted off Γ, lacks the crystal's symmetry. For 107 bulk crystals with that warning, the HSE06 gaps were within 0.1 eV of VASP's. Its effect on the slabs is untested.", "warnings": ["VH₂ is taken to have no magnetic order, and so has no spin here, whether or not r²SCAN would give it a moment.", "Nothing tests how far the two crystals would react in time, or whether this interface could be grown. Other faces, endings or oxygen contents can give very different values."], "caution": "Some of these results are doubtful; see the notes after them.", "substrate": {"formula": "MgPSe3", "space_group": "R-3", "lattice_lengths_A": [6.392, 6.392, 20.19], "face": "(0001)", "cells_in_the_ending": 1, "outer_planes_before_relaxing": "Se₃, P at 0.6 Å, Mg₂ at 1.7 Å, P at 2.8 Å", "on_the_relaxed_bare_face": "each element's outermost atom lies at a depth of 0.0 Å for Se, 0.6 Å for P and 1.7 Å for Mg", "hse06_gap_eV": 3.0, "r2scan_rvv10_gap_without_spin_orbit_coupling_eV": 2.45, "spin_orbit_coupling_included": true, "bare_ionisation_energy_eV": 6.61, "bare_electron_affinity_eV": 3.61}, "film": {"formula": "VH2", "space_group": "Fm-3m", "lattice_lengths_A": [4.182, 4.182, 4.182], "face": "(111)", "cells_in_the_ending": 1, "outer_planes_before_relaxing": "H, V at 0.6 Å, H at 1.2 Å, H at 2.4 Å", "on_the_relaxed_bare_face": "each element's outermost atom lies at a depth of 0.0 Å for H and 0.8 Å for V", "note": "The lattice lengths are the unstrained crystal's, and the bare levels the strained film's.", "bare_work_function_eV": 4.4}, "fit": "13 cells of VH₂(111) on 3 of MgPSe₃(0001), with [13-4] along [10-10], in 106.1 Å² and 246 atoms; the film is strained by +3.8% and +3.8% in the plane and −2.5% along its normal", "values": {"electron_barrier_eV": 1.18, "hole_barrier_eV": 1.82, "work_of_separation_J_per_m2": 0.58, "shortest_distance_across_A": 2.29, "interface_dipole_eV": -0.39}, "standard_errors": {}, "definitions": {"electron_barrier_eV": "The substrate's conduction edge less the Fermi level.", "hole_barrier_eV": "The Fermi level less the substrate's valence edge.", "work_of_separation_J_per_m2": "The energy to part the interface into two relaxed slabs, with the film still strained.", "shortest_distance_across_A": "The shortest distance between an atom of the substrate and one of the film.", "interface_dipole_eV": "How far joining raises the film's levels against the substrate's, from where a common vacuum level puts them."}, "search": ["the learned potential PET-MAD, with D3's dispersion, relaxed 32 placings, and has a work of separation of 0.83 J/m² for this one", "MgPSe₃ ends, before relaxing and in one cell of its face, in Se₃, P at 0.6 Å, Mg₂ at 1.7 Å, P at 2.8 Å", "VH₂ ends, before relaxing and in one cell of its face, in H, V at 0.6 Å, H at 1.2 Å, H at 2.4 Å"], "other_endings": [], "bonding": "shortest distance across 2.29 Å (H–Se, the film's atom first); contacts within 1.17 times their covalent radii and 0.7 Å of both atoms' shortest: V–Se 14.1 per nm² at 2.57–2.74 Å", "structure": {"cell_A": [[0.0, 11.071, 0.0], [-9.588, -5.535, 0.0], [0.0, 0.0, 40.32]], "symbols": "Se Se Se P Mg Mg P Se Se Se Se Se Se P Mg Mg P Se Se Se Se Se Se P Mg Mg P Se Se Se Se Se Se P Mg Mg P Se Se Se Se Se Se P Mg Mg P Se Se Se Se Se Se P Mg Mg P Se Se Se Se Se Se P Mg Mg P Se Se Se Se Se Se P Mg Mg P Se Se Se Se Se Se P Mg Mg P Se Se Se H V H H V H H V H H V H H V H H V H H V H H V H H V H H V H H V H H V H H V H H V H H V H H V H H V H H V H H V H H V H H V H H V H H V H H V H H V H H V H H V H H V H H V H H V H H V H H V H H V H H V H H V H H V H H V H H V H H V H H V H H V H H V H H V H H V H H V H H V H H V H H V H H V H H V H H V H H V H", "substrate_atoms": 90, "positions_from_the_learned_potential_A": [[-2.15, 3.67, 6.69], [-2.14, 0.02, 6.69], [-5.31, 1.84, 6.68], [-3.2, 1.84, 7.29], [-6.4, 3.69, 8.39], [-6.4, 0.0, 8.41], [-3.2, 1.85, 9.5], [-4.24, 0.02, 10.11], [-4.26, 3.67, 10.11], [-1.09, 1.86, 10.11], [-5.36, 1.84, 13.39], [-8.51, 3.72, 13.39], [-5.3, 5.51, 13.39], [-6.39, 0.0, 14.0], [-3.2, 1.85, 15.08], [-6.39, 3.69, 15.13], [-3.2, 5.54, 16.21], [-4.23, 3.7, 16.82], [-1.07, 1.82, 16.82], [-4.28, 0.02, 16.82], [-5.29, 5.55, 20.2], [-5.35, 1.88, 20.29], [-8.49, 3.61, 19.94], [-6.46, 3.74, 20.76], [-3.2, 5.54, 22.0], [-3.15, 1.8, 21.81], [-6.27, 3.92, 22.91], [-7.38, 2.09, 23.55], [-7.71, 5.61, 23.32], [-3.61, 3.67, 24.06], [-5.34, -1.86, 6.69], [-5.34, 5.55, 6.69], [-8.5, -3.7, 6.68], [-6.39, 7.38, 7.29], [-0.0, 3.69, 8.39], [-0.0, 0.0, 8.41], [-6.39, -3.69, 9.5], [-7.44, 5.55, 10.11], [-7.46, -1.87, 10.11], [-4.28, 7.39, 10.11], [-8.55, -3.7, 13.39], [-2.12, 3.72, 13.39], [-8.5, -0.02, 13.39], [-9.59, -5.54, 14.0], [-6.39, 7.38, 15.08], [-9.59, -1.85, 15.13], [-6.39, -0.0, 16.21], [-7.43, -1.84, 16.82], [-4.27, 7.35, 16.82], [-7.48, 5.56, 16.82], [-8.54, -0.02, 20.29], [-8.47, -3.61, 19.94], [-2.16, 3.73, 20.2], [-0.01, 3.62, 20.76], [-6.39, 0.01, 21.97], [-6.48, -3.7, 21.8], [-0.25, 3.69, 22.92], [-1.01, 1.61, 23.33], [-1.37, 6.12, 24.07], [-7.69, -1.89, 23.55], [-8.54, 3.67, 6.69], [-8.53, 0.02, 6.69], [-2.11, 7.37, 6.68], [-0.0, 7.38, 7.29], [-3.2, -1.84, 8.39], [-3.2, 5.54, 8.41], [-0.0, 7.38, 9.5], [-1.05, 5.55, 10.11], [-1.06, 9.2, 10.11], [-7.48, 1.86, 10.11], [-2.16, 7.37, 13.39], [-5.32, -1.82, 13.39], [-2.11, -0.02, 13.39], [-3.2, 5.54, 14.0], [-0.0, 7.38, 15.08], [-3.2, -1.85, 15.13], [-0.0, 11.07, 16.21], [-1.04, 9.23, 16.82], [-7.47, 1.82, 16.82], [-1.09, 5.56, 16.82], [-2.22, 0.02, 19.94], [-2.15, 7.35, 20.2], [-5.29, -1.84, 20.29], [-3.13, 9.26, 20.77], [-0.01, 0.01, 21.41], [-9.57, 1.92, 21.81], [-3.07, 9.02, 22.92], [-4.62, 6.84, 24.07], [-4.1, -0.17, 23.55], [-0.89, 9.41, 23.33], [-1.47, 5.96, 33.64], [-2.69, 7.24, 32.92], [-3.19, 5.53, 32.49], [-2.71, 7.25, 31.19], [-3.2, 5.55, 30.66], [-1.48, 5.97, 30.12], [-3.2, 5.55, 28.84], [-1.49, 5.98, 28.31], [-2.7, 7.27, 27.71], [-1.53, 5.95, 26.58], [-2.73, 7.27, 25.88], [-3.2, 5.54, 25.78], [-3.68, 3.83, 33.64], [-4.91, 5.11, 32.92], [-5.4, 3.41, 32.49], [-4.92, 5.12, 31.19], [-5.41, 3.42, 30.66], [-3.69, 3.85, 30.12], [-5.41, 3.45, 28.85], [-3.68, 3.85, 28.31], [-4.93, 5.11, 27.72], [-3.67, 3.89, 26.58], [-4.93, 5.08, 25.88], [-5.57, 3.36, 25.58], [-0.73, 2.98, 33.64], [-1.96, 4.25, 32.92], [-2.45, 2.55, 32.49], [-1.97, 4.27, 31.19], [-2.46, 2.57, 30.66], [-0.74, 2.99, 30.12], [-2.46, 2.57, 28.85], [-0.74, 2.98, 28.3], [-1.95, 4.26, 27.71], [-0.65, 3.01, 26.5], [-1.93, 4.28, 25.87], [-2.35, 2.53, 25.67], [-5.89, 1.7, 33.64], [-7.12, 2.98, 32.92], [-7.61, 1.28, 32.49], [-7.13, 2.99, 31.19], [-7.62, 1.29, 30.66], [-5.9, 1.72, 30.12], [-7.65, 1.3, 28.86], [-5.92, 1.74, 28.35], [-7.15, 3.01, 27.86], [-5.91, 1.73, 26.56], [-7.24, 2.86, 26.1], [-7.7, 1.16, 25.8], [-2.94, 0.85, 33.64], [-4.17, 2.13, 32.92], [-4.66, 0.42, 32.49], [-4.18, 2.14, 31.19], [-4.67, 0.44, 30.66], [-2.95, 0.86, 30.12], [-4.65, 0.46, 28.86], [-2.93, 0.86, 28.31], [-4.18, 2.14, 27.87], [-2.91, 0.96, 26.53], [-4.17, 2.24, 26.1], [-4.73, 0.55, 25.8], [-9.58, 5.53, 33.64], [-1.22, 1.27, 32.92], [-1.71, -0.43, 32.49], [-1.23, 1.29, 31.19], [-1.72, -0.41, 30.66], [-0.0, 0.01, 30.12], [-1.71, -0.42, 28.85], [-0.0, 0.01, 28.29], [-1.22, 1.29, 27.79], [-0.0, 0.01, 26.51], [-1.14, 1.34, 26.02], [-1.75, -0.33, 25.52], [-8.11, -0.43, 33.64], [-9.33, 0.85, 32.92], [-0.24, 4.68, 32.49], [-9.35, 0.87, 31.19], [-0.25, 4.7, 30.66], [-8.12, -0.41, 30.12], [-0.28, 4.68, 28.85], [-8.13, -0.44, 28.35], [-9.35, 0.86, 27.87], [-8.13, -0.44, 26.56], [-9.44, 0.82, 26.1], [-0.12, 4.58, 25.57], [-5.16, -1.28, 33.64], [-6.38, -0.0, 32.92], [-6.88, -1.7, 32.49], [-6.4, 0.01, 31.19], [-6.89, -1.69, 30.66], [-5.17, -1.26, 30.12], [-6.88, -1.72, 28.86], [-5.14, -1.26, 28.34], [-6.4, 0.01, 28.0], [-5.13, -1.27, 26.56], [-6.39, 0.0, 26.29], [-6.74, -1.7, 25.8], [-2.21, 8.94, 33.64], [-3.43, -0.86, 32.92], [-3.93, 8.52, 32.49], [-3.45, -0.84, 31.19], [-3.94, 8.53, 30.66], [-2.22, 8.95, 30.12], [-3.91, 8.51, 28.85], [-2.21, 8.95, 28.3], [-3.42, -0.84, 27.86], [-2.28, 9.02, 26.5], [-3.5, -0.69, 26.09], [-3.9, 8.69, 25.57], [-8.84, 2.55, 33.64], [-0.48, 9.36, 32.92], [-0.98, 7.66, 32.49], [-0.5, 9.38, 31.19], [-0.99, 7.68, 30.66], [-8.85, 2.57, 30.12], [-1.0, 7.68, 28.85], [-8.87, 2.58, 28.31], [-0.5, 9.39, 27.79], [-8.96, 2.55, 26.53], [-0.58, 9.42, 26.02], [-1.01, 7.78, 25.68], [-7.37, -3.41, 33.64], [-8.59, -2.13, 32.92], [-9.09, -3.83, 32.49], [-8.61, -2.12, 31.19], [-9.1, -3.82, 30.66], [-7.38, -3.39, 30.12], [-9.11, -3.83, 28.85], [-7.39, -3.42, 28.31], [-8.62, -2.14, 27.86], [-7.31, -3.49, 26.53], [-8.44, -2.15, 26.1], [-9.0, -3.84, 25.52], [-4.42, 6.81, 33.64], [-5.64, -2.98, 32.92], [-6.14, 6.39, 32.49], [-5.66, -2.97, 31.19], [-6.15, 6.4, 30.66], [-4.43, 6.83, 30.12], [-6.15, 6.39, 28.85], [-4.43, 6.81, 28.31], [-5.66, -2.97, 27.87], [-4.38, 6.78, 26.58], [-5.58, -3.04, 26.1], [-6.22, 6.31, 25.68], [-6.63, 4.68, 33.64], [-7.86, 5.96, 32.92], [-8.35, 4.26, 32.49], [-7.87, 5.97, 31.19], [-8.36, 4.27, 30.66], [-6.64, 4.7, 30.12], [-8.37, 4.28, 28.85], [-6.65, 4.7, 28.3], [-7.88, 5.96, 27.79], [-6.66, 4.6, 26.5], [-7.87, 5.87, 26.02], [-8.42, 4.19, 25.52]], "relaxed_positions_A": [[-2.15, 3.67, 6.69], [-2.14, 0.02, 6.69], [-5.31, 1.84, 6.68], [-3.2, 1.84, 7.29], [-6.4, 3.69, 8.39], [-6.4, 0.0, 8.41], [-3.2, 1.85, 9.5], [-4.24, 0.02, 10.11], [-4.26, 3.67, 10.11], [-1.09, 1.86, 10.11], [-5.36, 1.84, 13.39], [-8.51, 3.72, 13.39], [-5.3, 5.51, 13.39], [-6.39, 0.0, 14.0], [-3.2, 1.85, 15.08], [-6.39, 3.69, 15.13], [-3.2, 5.54, 16.21], [-4.23, 3.7, 16.82], [-1.07, 1.82, 16.82], [-4.28, 0.02, 16.82], [-5.27, 5.55, 20.19], [-5.34, 1.9, 20.27], [-8.47, 3.62, 19.92], [-6.44, 3.75, 20.78], [-3.2, 5.54, 22.03], [-3.13, 1.8, 21.79], [-6.31, 3.9, 22.95], [-7.42, 2.04, 23.5], [-7.72, 5.62, 23.32], [-3.6, 3.67, 24.12], [-5.34, -1.86, 6.69], [-5.34, 5.55, 6.69], [-8.5, -3.7, 6.68], [-6.39, 7.38, 7.29], [-0.0, 3.69, 8.39], [-0.0, 0.0, 8.41], [-6.39, -3.69, 9.5], [-7.44, 5.55, 10.11], [-7.46, -1.87, 10.11], [-4.28, 7.39, 10.11], [-8.55, -3.7, 13.39], [-2.12, 3.72, 13.39], [-8.5, -0.02, 13.39], [-9.59, -5.54, 14.0], [-6.39, 7.38, 15.08], [-9.59, -1.85, 15.13], [-6.39, 0.0, 16.21], [-7.43, -1.84, 16.82], [-4.27, 7.35, 16.82], [-7.48, 5.56, 16.82], [-8.56, -0.02, 20.27], [-8.48, -3.6, 19.92], [-2.16, 3.74, 20.19], [-0.02, 3.63, 20.78], [-6.39, 0.01, 21.93], [-6.47, -3.71, 21.79], [-0.22, 3.67, 22.94], [-1.0, 1.59, 23.32], [-1.38, 6.13, 24.12], [-7.64, -1.9, 23.5], [-8.54, 3.67, 6.69], [-8.53, 0.02, 6.69], [-2.11, 7.37, 6.68], [-0.0, 7.38, 7.29], [-3.2, -1.84, 8.39], [-3.2, 5.54, 8.41], [-0.0, 7.38, 9.5], [-1.05, 5.55, 10.11], [-1.06, 9.2, 10.11], [-7.48, 1.86, 10.11], [-2.16, 7.37, 13.39], [-5.32, -1.82, 13.39], [-2.11, -0.02, 13.39], [-3.2, 5.54, 14.0], [0.0, 7.38, 15.08], [-3.2, -1.85, 15.13], [0.0, 11.07, 16.21], [-1.04, 9.23, 16.82], [-7.47, 1.82, 16.82], [-1.09, 5.56, 16.82], [-2.23, -0.0, 19.92], [-2.16, 7.34, 20.19], [-5.29, -1.85, 20.27], [-3.13, 9.25, 20.78], [-0.0, 0.01, 21.39], [-9.57, 1.93, 21.79], [-3.06, 9.05, 22.95], [-4.62, 6.83, 24.12], [-4.11, -0.12, 23.5], [-0.87, 9.42, 23.32], [-1.48, 5.94, 33.69], [-2.7, 7.22, 32.98], [-3.2, 5.52, 32.55], [-2.72, 7.23, 31.25], [-3.21, 5.53, 30.72], [-1.49, 5.96, 30.18], [-3.2, 5.54, 28.88], [-1.49, 5.98, 28.35], [-2.71, 7.27, 27.77], [-1.55, 5.98, 26.62], [-2.75, 7.31, 25.94], [-3.2, 5.54, 25.82], [-3.69, 3.81, 33.69], [-4.92, 5.09, 32.98], [-5.41, 3.39, 32.55], [-4.93, 5.11, 31.25], [-5.42, 3.4, 30.72], [-3.7, 3.83, 30.18], [-5.41, 3.45, 28.91], [-3.68, 3.84, 28.35], [-4.94, 5.1, 27.78], [-3.65, 3.9, 26.62], [-4.95, 5.05, 25.94], [-5.57, 3.34, 25.58], [-0.74, 2.96, 33.69], [-1.97, 4.24, 32.98], [-2.46, 2.54, 32.55], [-1.98, 4.25, 31.25], [-2.47, 2.55, 30.72], [-0.75, 2.98, 30.18], [-2.45, 2.58, 28.91], [-0.73, 2.97, 28.34], [-1.95, 4.26, 27.77], [-0.63, 3.01, 26.54], [-1.89, 4.28, 25.94], [-2.33, 2.55, 25.66], [-5.9, 1.68, 33.69], [-7.13, 2.96, 32.98], [-7.62, 1.26, 32.55], [-7.14, 2.98, 31.25], [-7.63, 1.27, 30.72], [-5.91, 1.7, 30.18], [-7.65, 1.29, 28.92], [-5.92, 1.74, 28.39], [-7.16, 2.99, 27.87], [-5.91, 1.73, 26.6], [-7.23, 2.85, 26.09], [-7.71, 1.15, 25.72], [-2.95, 0.83, 33.69], [-4.18, 2.11, 32.98], [-4.67, 0.41, 32.55], [-4.19, 2.12, 31.25], [-4.68, 0.42, 30.72], [-2.96, 0.85, 30.18], [-4.66, 0.45, 28.92], [-2.93, 0.87, 28.37], [-4.18, 2.13, 27.93], [-2.89, 0.96, 26.56], [-4.16, 2.24, 26.2], [-4.74, 0.58, 25.72], [-9.59, 5.51, 33.69], [-1.23, 1.26, 32.98], [-1.72, -0.44, 32.55], [-1.24, 1.27, 31.25], [-1.73, -0.43, 30.72], [-0.01, -0.0, 30.18], [-1.71, -0.42, 28.91], [-0.0, 0.0, 28.35], [-1.22, 1.28, 27.83], [-0.0, 0.01, 26.54], [-1.15, 1.34, 26.05], [-1.77, -0.31, 25.5], [-8.11, -0.45, 33.69], [-9.34, 0.83, 32.98], [-0.25, 4.66, 32.55], [-9.35, 0.85, 31.25], [-0.26, 4.68, 30.72], [-8.13, -0.43, 30.18], [-0.28, 4.68, 28.91], [-8.13, -0.44, 28.39], [-9.35, 0.86, 27.93], [-8.13, -0.44, 26.6], [-9.44, 0.82, 26.19], [-0.1, 4.59, 25.57], [-5.16, -1.3, 33.69], [-6.39, -0.02, 32.98], [-6.89, -1.72, 32.55], [-6.4, -0.0, 31.25], [-6.9, -1.71, 30.72], [-5.18, -1.28, 30.18], [-6.88, -1.72, 28.92], [-5.13, -1.27, 28.39], [-6.4, 0.0, 28.0], [-5.14, -1.27, 26.6], [-6.39, 0.01, 26.28], [-6.72, -1.71, 25.72], [-2.21, 8.92, 33.69], [-3.44, -0.87, 32.98], [-3.94, 8.5, 32.55], [-3.45, -0.86, 31.25], [-3.95, 8.51, 30.72], [-2.23, 8.94, 30.18], [-3.91, 8.5, 28.91], [-2.2, 8.96, 28.34], [-3.43, -0.82, 27.87], [-2.29, 9.04, 26.54], [-3.51, -0.7, 26.09], [-3.92, 8.7, 25.57], [-8.85, 2.53, 33.69], [-0.49, 9.35, 32.98], [-0.99, 7.65, 32.55], [-0.5, 9.36, 31.25], [-1.0, 7.66, 30.72], [-8.86, 2.55, 30.18], [-1.01, 7.68, 28.91], [-8.87, 2.58, 28.37], [-0.5, 9.39, 27.83], [-8.97, 2.56, 26.56], [-0.58, 9.42, 26.04], [-1.04, 7.78, 25.66], [-7.38, -3.43, 33.69], [-8.6, -2.15, 32.98], [-9.1, -3.85, 32.55], [-8.62, -2.13, 31.25], [-9.11, -3.84, 30.72], [-7.39, -3.41, 30.18], [-9.11, -3.84, 28.91], [-7.38, -3.42, 28.37], [-8.6, -2.15, 27.87], [-7.32, -3.5, 26.56], [-8.44, -2.13, 26.1], [-8.98, -3.84, 25.5], [-4.43, 6.79, 33.69], [-5.65, -3.0, 32.98], [-6.15, 6.37, 32.55], [-5.67, -2.99, 31.25], [-6.16, 6.38, 30.72], [-4.44, 6.81, 30.18], [-6.15, 6.37, 28.91], [-4.43, 6.81, 28.35], [-5.66, -2.98, 27.93], [-4.39, 6.75, 26.62], [-5.58, -3.04, 26.2], [-6.22, 6.29, 25.66], [-6.64, 4.66, 33.69], [-7.87, 5.94, 32.98], [-8.36, 4.24, 32.55], [-7.88, 5.96, 31.25], [-8.37, 4.25, 30.72], [-6.65, 4.68, 30.18], [-8.37, 4.27, 28.91], [-6.66, 4.69, 28.34], [-7.88, 5.95, 27.83], [-6.68, 4.58, 26.54], [-7.87, 5.87, 26.05], [-8.43, 4.17, 25.5]], "largest_force_eV_per_A": 0.013}, "notes_on_the_results": {"warnings": ["The crystals have begun to react or mix, and the values include that. These atoms have lost at least half of their shortest bonds to their own crystal, and are bonded to the other: 3 Se of MgPSe₃ (from P to V)."]}, "run_times": ["structure search with the learned potential PET-MAD and D3 (246 atoms): 495 s on 16 vCPUs (Intel Xeon).", "r²SCAN+rVV10 potentials and edges of a bulk crystal in our DFT code (10 atoms): 7 s on 16 vCPUs (AMD EPYC).", "HSE06 band edges of a bulk crystal in our DFT code (10 atoms): 19 s on 16 vCPUs (Intel Xeon).", "r²SCAN+rVV10 relaxation of a slab in our DFT code, 3 runs (90 to 246 atoms): 103 to 1,191 s each on 16 vCPUs (Intel Xeon).", "r²SCAN+rVV10 single point of a slab in our DFT code, 3 runs (90 to 246 atoms): 172 to 748 s each on 16 vCPUs (Intel Xeon)."]}